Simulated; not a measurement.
{"series": "Pairs of As on a site of Si with a defect between the sites in 4H-SiC, at the charge +1", "what_changes": "the partner", "about": "These values are gathered from the members' own records, and the series may have further members that aren't given here. A pair of members is compared in the methods that have both. The methods disagree on it if two put it in opposite orders, each by more than any stated margin, and it's otherwise too close to tell if one is within that margin. Signs are counted likewise. A percentage is null where the mean size is within the margin. Agreement between methods doesn't show that they're right.", "quantities": [{"quantity": "the relaxation volume with the Fermi level tied to the conduction band's edge, in Å³", "methods_and_checks": ["Plane-wave PAW DFT, from supercells' stresses, with each method on its own lattice. Against measurements, and as a share of their mean size, HSE06 missed the volumes of 12 dopants in Si, Ge, GaAs and diamond by 20% on average, the pressure shifts of 16 levels in Si, Ge, GaAs and InP by 19%, and the traceless dipoles of 6 defects in Si and diamond by 26%, with every clear sign right. Most of those levels' shifts are largely the band's own. No other host was checked, and so no oxide or nitride."], "members": [{"member": "an interstitial C", "note": "In the search this pair lay above its separated parts at every Fermi level, so it isn't bound, and would last only while they can't move.", "HSE06": 15.4, "DD-r²SCAN": 15.6, "r²SCAN": 15.9}, {"member": "an interstitial N", "HSE06": 13.4, "DD-r²SCAN": 13.6, "r²SCAN": 13.9}, {"member": "an interstitial O", "HSE06": 12.2, "DD-r²SCAN": 12.3, "r²SCAN": 12.7}], "agreement": {"margin": 0.7, "all methods": {"on_each_member's_sign": {"agree": 3, "disagree": 0}, "on_each_pair's_order": {"agree": 3, "disagree": 0}}, "DD-r²SCAN against HSE06": {"on_each_member's_sign": {"agree": 3, "disagree": 0}, "on_each_pair's_order": {"agree": 3, "disagree": 0}, "mean_difference": 0.167, "mean_absolute_difference_as_percent_of_the_mean_size": 1.2, "mean_absolute_difference_in_changes_between_members_as_percent_of_their_mean_size": 3.1}, "r²SCAN against HSE06": {"on_each_member's_sign": {"agree": 3, "disagree": 0}, "on_each_pair's_order": {"agree": 3, "disagree": 0}, "mean_difference": 0.5, "mean_absolute_difference_as_percent_of_the_mean_size": 3.7, "mean_absolute_difference_in_changes_between_members_as_percent_of_their_mean_size": 0.0}}}]}